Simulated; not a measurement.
{"material": "P6₃/mmc La(0001) on Pnnm FeP₂(001)", "family": "metals on semiconductors and insulators", "design": {"substrate": "FeP2", "film": "La", "fit": 1}, "method": "One abrupt interface between two stoichiometric slabs in vacuum, at 0 K, with the film strained to the substrate. Indices are on the axes of each space group's standard setting. Each crystal was relaxed beforehand in r²SCAN+rVV10 in VASP. The learned potential PET-MAD ranked its faces and endings, and with D3 chose the arrangement, and but for magnetic metals and some other magnets set the film's thinning and inner displacements and each slab's far face, which DFT holds as they are. r²SCAN+rVV10 in our DFT code (PAW, 480 eV, dipole correction) relaxed up to 6 Å on each side of the interface, and the same atoms of each slab alone, for up to three pairs of endings. The values are those of the pair with the highest work of separation less the cost of its two cuts, which is the potential's less what the bare slabs gain in DFT. Band edges are those of the unstrained bulk crystals in HSE06, plus any spin–orbit shift from r²SCAN in VASP, lined up by the atoms' potentials in each slab's middle, and followed to the interface along any field there.", "check_against_measurements": {"summary": "The barriers were compared with published measurements on 249 pairs, whatever face was measured and with a pair's two barriers related by its measured gap, and were 0.45 eV off for electrons and 0.53 for holes (root mean square), with the largest misses on wide gaps. Their differences between two substrates under one metal beat predicting none, though for electrons only narrowly without the gaps of over 5 eV, but those between two metals on one substrate didn't: they were 0.44 eV off against 0.38, though 70% of those measured at 0.2 eV or more had the right sign. The works were compared with those of 62 pairs, mostly from liquid drops on ceramics or glass and then raised by 28% (the median by which the solid metals' calculated surface energies exceed their liquids' measured surface tensions), and were 0.76 J/m² too high on average, most of all on nitrides, SiC and diamond, and their differences were worse than predicting none (1.04 against 0.54 J/m²). The dipole is unchecked. Where two metals' barriers were calculated to differ by 0.65 eV or more, the measured difference was typically a third of that, so a ranking of metals is the calculation's, and may not hold in real contacts. The 25 electron barriers that were calculated at 0.6 eV or less, with 1.5 eV or more for holes, were 0.5 eV too low on average. About a fifth of the library was added after this comparison: most of its magnets, ordered alloys and semimetals, every crystal of over 24 atoms, and those with Pr, Nd or a noble gas. Eleven electron barriers with those metals, seven of them Cr's, were then 0.77 eV off, or 0.43 without Cr on BN, which was 2.2 eV too low. Three more were stopped unfinished.", "properties": {"electron barrier": {"bar": "missed, with an error in a change of substrate of 0.63 eV, against a bar of 0.40 and 1.31 for predicting no change", "least_change_taken_as_resolved": "0.65 eV"}, "hole barrier": {"bar": "missed, with an error in a change of substrate of 0.80 eV, against a bar of 0.40 and 1.71 for predicting no change", "least_change_taken_as_resolved": "0.8 eV"}}, "failed": {"a barrier's change between two metals on one substrate": "an error of 0.44 eV, against a bar of 0.40 and 0.38 for predicting no change", "work of separation": "an error in a change of 1.04 J/m², against a bar of 0.45 and 0.54 for predicting no change"}}, "known_limit": "Against measurements of liquid metals on crystals with a gap, this method's works of separation did worse than predicting no change. They are those of ideal, clean faces, and can be many times the measured ones, above all on diamond, SiC and nitrides.", "warnings": ["Nothing tests how far the two crystals would react in time, or whether this interface could be grown. Other faces, endings or oxygen contents can give very different values."], "caution": "Some of these results are doubtful; see the notes after them.", "substrate": {"formula": "FeP2", "space_group": "Pnnm", "lattice_lengths_A": [4.918, 5.621, 2.711], "face": "(001)", "cells_in_the_ending": 1, "outer_planes_before_relaxing": "FeP₂, FeP₂ at 1.4 Å, FeP₂ at 2.7 Å", "on_the_relaxed_bare_face": "each element's outermost atom lies at a depth of 0.0 Å for P and 0.0 Å for Fe", "hse06_gap_eV": 1.61, "r2scan_rvv10_gap_without_spin_orbit_coupling_eV": 0.68, "spin_orbit_coupling_included": false, "bare_ionisation_energy_eV": 5.74, "bare_electron_affinity_eV": 4.13}, "film": {"formula": "La", "space_group": "P6_3/mmc", "lattice_lengths_A": [3.75, 3.75, 11.956], "face": "(0001)", "cells_in_the_ending": 1, "outer_planes_before_relaxing": "La, La at 3.0 Å", "note": "The lattice lengths are the unstrained crystal's, and the bare levels the strained film's.", "bare_work_function_eV": 3.41}, "fit": "9 cells of La(0001) on 4 of FeP₂(001), with [2-1-10] along [010], in 110.6 Å² and 240 atoms; the film is strained by +0.9% and −0.1% in the plane and −0.4% along its normal", "values": {"electron_barrier_eV": 0.82, "hole_barrier_eV": 0.79, "work_of_separation_J_per_m2": 3.49, "shortest_distance_across_A": 2.55, "interface_dipole_eV": -1.54}, "standard_errors": {}, "definitions": {"electron_barrier_eV": "The substrate's conduction edge less the Fermi level.", "hole_barrier_eV": "The Fermi level less the substrate's valence edge.", "work_of_separation_J_per_m2": "The energy to part the interface into two relaxed slabs, with the film still strained.", "shortest_distance_across_A": "The shortest distance between an atom of the substrate and one of the film.", "interface_dipole_eV": "How far joining raises the film's levels against the substrate's, from where a common vacuum level puts them."}, "search": ["the learned potential PET-MAD, with D3's dispersion, relaxed 32 placings, and has a work of separation of 3.62 J/m² for this one", "FeP₂ ends, before relaxing and in one cell of its face, in FeP₂, FeP₂ at 1.4 Å, FeP₂ at 2.7 Å", "La ends, before relaxing and in one cell of its face, in La, La at 3.0 Å"], "other_endings": [], "bonding": "shortest distance across 2.55 Å (La–Fe, the film's atom first); contacts within 1.17 times their covalent radii and 0.7 Å of both atoms' shortest: La–Fe 10.9 per nm² at 2.55–3.36 Å, La–P 30.7 per nm² at 2.78–3.32 Å", "structure": {"cell_A": [[0.0, 11.242, 0.0], [-9.836, -5.621, 0.0], [0.0, 0.0, 46.08]], "symbols": "Fe P P Fe P P Fe P P Fe P P Fe P P Fe P P Fe P P Fe P P Fe P P Fe P P Fe P P Fe P P Fe P P Fe P P Fe P P Fe P P Fe P P Fe P P Fe P P Fe P P Fe P P Fe P P Fe P P Fe P P Fe P P Fe P P Fe P P Fe P P Fe P P Fe P P Fe P P Fe P P Fe P P Fe P P Fe P P Fe P P Fe P P Fe P P Fe P P Fe P P Fe P P Fe P P Fe P P Fe P P Fe P P Fe P P Fe P P Fe P P Fe P P Fe P P Fe P P Fe P P Fe P P Fe P P Fe P P Fe P P Fe P P Fe P P Fe P P Fe P P Fe P P Fe P P Fe P P Fe P P Fe P P Fe P P Fe P P Fe P P La La La La La La La La La La La La La La La La La La La La La La La La La La La La La La La La La La La La", "substrate_atoms": 204, "positions_from_the_learned_potential_A": [[-4.92, 0.0, 6.98], [-0.79, 3.6, 6.96], [-4.12, 2.02, 6.97], [-2.46, 2.81, 8.19], [-3.29, 4.89, 8.16], [-1.62, 0.74, 8.16], [-4.92, 0.0, 9.59], [-0.84, 3.56, 9.57], [-4.08, 2.07, 9.57], [-2.46, 2.81, 10.91], [-3.3, 4.89, 10.91], [-1.62, 0.73, 10.91], [-4.92, 0.0, 12.25], [-0.84, 3.55, 12.25], [-4.08, 2.08, 12.25], [-2.46, 2.81, 13.61], [-3.3, 4.89, 13.61], [-1.62, 0.73, 13.61], [-4.92, 0.0, 14.96], [-0.84, 3.55, 14.96], [-4.08, 2.08, 14.96], [-2.46, 2.81, 16.32], [-3.3, 4.89, 16.32], [-1.62, 0.73, 16.32], [-4.92, 0.0, 17.67], [-0.84, 3.55, 17.67], [-4.08, 2.08, 17.67], [-2.46, 2.81, 19.03], [-3.3, 4.89, 19.03], [-1.62, 0.73, 19.03], [-4.92, 0.0, 20.38], [-0.84, 3.55, 20.38], [-4.08, 2.08, 20.38], [-2.46, 2.81, 21.74], [-3.3, 4.89, 21.74], [-1.62, 0.73, 21.74], [-4.92, 0.0, 23.09], [-0.84, 3.55, 23.09], [-4.08, 2.08, 23.09], [-2.46, 2.81, 24.43], [-3.3, 4.88, 24.42], [-1.61, 0.73, 24.44], [-4.93, -0.0, 25.76], [-0.85, 3.54, 25.78], [-4.09, 2.07, 25.78], [-2.46, 2.8, 27.13], [-3.27, 4.88, 27.12], [-1.6, 0.72, 27.17], [-4.98, -0.03, 28.44], [-0.84, 3.49, 28.58], [-4.08, 1.99, 28.47], [-4.92, 5.62, 6.98], [-0.79, 9.22, 6.96], [-4.12, 7.64, 6.97], [-2.46, 8.43, 8.19], [-3.29, -0.74, 8.16], [-1.62, 6.36, 8.16], [-4.92, 5.62, 9.59], [-0.84, 9.18, 9.57], [-4.08, 7.69, 9.57], [-2.46, 8.43, 10.91], [-3.3, -0.73, 10.91], [-1.62, 6.35, 10.91], [-4.92, 5.62, 12.25], [-0.84, 9.17, 12.25], [-4.08, 7.7, 12.25], [-2.46, 8.43, 13.61], [-3.3, -0.73, 13.61], [-1.62, 6.36, 13.61], [-4.92, 5.62, 14.96], [-0.84, 9.17, 14.96], [-4.08, 7.7, 14.96], [-2.46, 8.43, 16.32], [-3.3, -0.73, 16.32], [-1.62, 6.36, 16.32], [-4.92, 5.62, 17.67], [-0.84, 9.17, 17.67], [-4.08, 7.7, 17.67], [-2.46, 8.43, 19.03], [-3.3, -0.73, 19.03], [-1.62, 6.36, 19.03], [-4.92, 5.62, 20.38], [-0.84, 9.17, 20.38], [-4.08, 7.7, 20.38], [-2.46, 8.43, 21.74], [-3.3, -0.73, 21.74], [-1.62, 6.36, 21.74], [-4.92, 5.62, 23.09], [-0.84, 9.17, 23.09], [-4.08, 7.7, 23.09], [-2.46, 8.44, 24.43], [-3.3, -0.73, 24.43], [-1.62, 6.36, 24.42], [-4.91, 5.62, 25.74], [-0.83, 9.17, 25.79], [-4.07, 7.7, 25.79], [-2.47, 8.45, 27.15], [-3.34, -0.73, 27.13], [-1.64, 6.36, 27.1], [-4.85, 5.67, 28.35], [-0.77, 9.17, 28.44], [-4.08, 7.75, 28.61], [-9.83, 5.62, 6.98], [-5.71, -2.02, 6.96], [-9.04, -3.6, 6.97], [-7.38, -2.81, 8.19], [-8.21, -0.74, 8.16], [-6.53, 6.36, 8.16], [-9.83, -5.62, 9.59], [-5.76, -2.07, 9.57], [-9.0, -3.55, 9.57], [-7.38, -2.81, 10.91], [-8.22, -0.73, 10.91], [-6.54, 6.35, 10.91], [0.0, 0.0, 12.25], [-5.76, -2.08, 12.25], [-9.0, -3.55, 12.25], [-7.38, -2.81, 13.61], [-8.22, -0.73, 13.61], [-6.54, 6.36, 13.61], [0.0, 0.0, 14.96], [-5.76, -2.08, 14.96], [-9.0, -3.55, 14.96], [-7.38, -2.81, 16.32], [-8.22, -0.73, 16.32], [-6.54, 6.36, 16.32], [0.0, 0.0, 17.67], [-5.76, -2.08, 17.67], [-9.0, -3.55, 17.67], [-7.38, -2.81, 19.03], [-8.22, -0.73, 19.03], [-6.54, 6.36, 19.03], [0.0, 0.0, 20.38], [-5.76, -2.08, 20.38], [-9.0, -3.55, 20.38], [-7.38, -2.81, 21.74], [-8.22, -0.73, 21.74], [-6.54, 6.36, 21.74], [0.0, 0.0, 23.09], [-5.76, -2.08, 23.09], [-9.0, -3.55, 23.09], [-7.38, -2.81, 24.42], [-8.21, -0.73, 24.41], [-6.54, 6.35, 24.41], [-9.83, 5.62, 25.77], [-5.76, -2.08, 25.78], [-9.0, -3.55, 25.78], [-7.38, -2.82, 27.13], [-8.23, -0.74, 27.07], [-6.52, 6.36, 27.07], [-9.79, 5.62, 28.46], [-5.77, -2.05, 28.51], [-9.0, -3.6, 28.5], [-9.83, 0.0, 6.98], [-5.71, 3.6, 6.96], [-9.04, 2.02, 6.97], [-7.38, 2.81, 8.19], [-8.21, 4.89, 8.16], [-6.53, 0.74, 8.16], [-9.83, 0.0, 9.59], [-5.76, 3.56, 9.57], [-9.0, 2.07, 9.57], [-7.38, 2.81, 10.91], [-8.22, 4.89, 10.91], [-6.54, 0.73, 10.91], [0.0, 5.62, 12.25], [-5.76, 3.55, 12.25], [-9.0, 2.08, 12.25], [-7.38, 2.81, 13.61], [-8.22, 4.89, 13.61], [-6.54, 0.73, 13.61], [0.0, 5.62, 14.96], [-5.76, 3.55, 14.96], [-9.0, 2.08, 14.96], [-7.38, 2.81, 16.32], [-8.22, 4.89, 16.32], [-6.54, 0.73, 16.32], [0.0, 5.62, 17.67], [-5.76, 3.55, 17.67], [-9.0, 2.08, 17.67], [-7.38, 2.81, 19.03], [-8.22, 4.89, 19.03], [-6.54, 0.73, 19.03], [0.0, 5.62, 20.38], [-5.76, 3.55, 20.38], [-9.0, 2.08, 20.38], [-7.38, 2.81, 21.74], [-8.22, 4.89, 21.74], [-6.54, 0.73, 21.74], [0.0, 5.62, 23.09], [-5.76, 3.55, 23.09], [-9.0, 2.08, 23.09], [-7.38, 2.81, 24.44], [-8.22, 4.88, 24.44], [-6.54, 0.74, 24.43], [-0.0, 5.62, 25.74], [-5.77, 3.54, 25.81], [-8.99, 2.08, 25.8], [-7.37, 2.81, 27.21], [-8.19, 4.89, 27.19], [-6.56, 0.72, 27.18], [-0.06, 5.56, 28.33], [-5.77, 3.72, 28.57], [-8.99, 1.89, 28.55], [-6.49, 4.07, 39.12], [-7.56, 2.19, 36.36], [-6.16, 3.8, 33.42], [-8.49, 4.07, 30.27], [-6.49, -3.42, 39.12], [-7.56, 5.94, 36.36], [-6.86, -3.74, 33.43], [-0.38, 1.75, 31.18], [-6.49, 0.32, 39.12], [-7.56, -1.56, 36.36], [-6.32, -0.03, 33.7], [-8.21, -1.19, 30.0], [-3.21, 5.95, 39.12], [-4.28, 4.06, 36.36], [-3.3, 5.99, 33.52], [-6.53, 6.72, 29.99], [-3.21, -1.55, 39.12], [-4.28, 7.81, 36.36], [-2.54, 9.52, 33.34], [-4.8, -1.86, 31.31], [-3.21, 2.2, 39.12], [-4.28, 0.32, 36.36], [-3.25, 1.88, 33.33], [-6.32, 1.55, 30.24], [-9.77, 2.2, 39.12], [-1.0, 5.94, 36.36], [-9.39, 1.76, 33.37], [-1.73, 7.09, 30.11], [-9.77, -5.3, 39.12], [-1.0, 9.68, 36.36], [-9.48, 5.62, 33.61], [-2.53, -0.23, 29.89], [-9.77, -1.55, 39.12], [-1.0, 2.19, 36.36], [-0.12, 4.14, 33.43], [-3.18, 4.05, 30.12]], "relaxed_positions_A": [[-4.92, 0.0, 6.98], [-0.79, 3.6, 6.96], [-4.12, 2.02, 6.97], [-2.46, 2.81, 8.19], [-3.29, 4.89, 8.16], [-1.62, 0.74, 8.16], [-4.92, 0.0, 9.59], [-0.84, 3.56, 9.57], [-4.08, 2.07, 9.57], [-2.46, 2.81, 10.91], [-3.3, 4.89, 10.91], [-1.62, 0.73, 10.91], [-4.92, 0.0, 12.25], [-0.84, 3.55, 12.25], [-4.08, 2.08, 12.25], [-2.46, 2.81, 13.61], [-3.3, 4.89, 13.61], [-1.62, 0.73, 13.61], [-4.92, 0.0, 14.96], [-0.84, 3.55, 14.96], [-4.08, 2.08, 14.96], [-2.46, 2.81, 16.32], [-3.3, 4.89, 16.32], [-1.62, 0.73, 16.32], [-4.92, 0.0, 17.67], [-0.84, 3.55, 17.67], [-4.08, 2.08, 17.67], [-2.46, 2.81, 19.03], [-3.3, 4.89, 19.03], [-1.62, 0.73, 19.03], [-4.92, 0.0, 20.38], [-0.84, 3.55, 20.38], [-4.08, 2.08, 20.38], [-2.46, 2.81, 21.74], [-3.3, 4.89, 21.74], [-1.62, 0.73, 21.74], [-4.92, 0.0, 23.09], [-0.84, 3.55, 23.09], [-4.08, 2.08, 23.09], [-2.46, 2.8, 24.46], [-3.3, 4.88, 24.44], [-1.61, 0.74, 24.45], [-4.92, -0.01, 25.8], [-0.86, 3.54, 25.82], [-4.08, 2.06, 25.83], [-2.48, 2.79, 27.2], [-3.28, 4.88, 27.14], [-1.58, 0.73, 27.21], [-4.99, -0.04, 28.52], [-0.84, 3.51, 28.65], [-4.03, 1.94, 28.58], [-4.92, 5.62, 6.98], [-0.79, 9.22, 6.96], [-4.12, 7.64, 6.97], [-2.46, 8.43, 8.19], [-3.29, -0.74, 8.16], [-1.62, 6.36, 8.16], [-4.92, 5.62, 9.59], [-0.84, 9.18, 9.57], [-4.08, 7.69, 9.57], [-2.46, 8.43, 10.91], [-3.3, -0.73, 10.91], [-1.62, 6.35, 10.91], [-4.92, 5.62, 12.25], [-0.84, 9.17, 12.25], [-4.08, 7.7, 12.25], [-2.46, 8.43, 13.61], [-3.3, -0.73, 13.61], [-1.62, 6.36, 13.61], [-4.92, 5.62, 14.96], [-0.84, 9.17, 14.96], [-4.08, 7.7, 14.96], [-2.46, 8.43, 16.32], [-3.3, -0.73, 16.32], [-1.62, 6.36, 16.32], [-4.92, 5.62, 17.67], [-0.84, 9.17, 17.67], [-4.08, 7.7, 17.67], [-2.46, 8.43, 19.03], [-3.3, -0.73, 19.03], [-1.62, 6.36, 19.03], [-4.92, 5.62, 20.38], [-0.84, 9.17, 20.38], [-4.08, 7.7, 20.38], [-2.46, 8.43, 21.74], [-3.3, -0.73, 21.74], [-1.62, 6.36, 21.74], [-4.92, 5.62, 23.09], [-0.84, 9.17, 23.09], [-4.08, 7.7, 23.09], [-2.45, 8.44, 24.46], [-3.3, -0.73, 24.45], [-1.62, 6.36, 24.44], [-4.92, 5.62, 25.77], [-0.83, 9.18, 25.82], [-4.07, 7.7, 25.81], [-2.45, 8.45, 27.19], [-3.34, -0.74, 27.18], [-1.65, 6.34, 27.15], [-4.85, 5.68, 28.39], [-0.8, 9.21, 28.49], [-4.07, 7.74, 28.65], [-9.83, 5.62, 6.98], [-5.71, -2.02, 6.96], [-9.04, -3.6, 6.97], [-7.38, -2.81, 8.19], [-8.21, -0.74, 8.16], [-6.53, 6.36, 8.16], [-9.83, -5.62, 9.59], [-5.76, -2.07, 9.57], [-9.0, -3.55, 9.57], [-7.38, -2.81, 10.91], [-8.22, -0.73, 10.91], [-6.54, 6.35, 10.91], [0.0, 0.0, 12.25], [-5.76, -2.08, 12.25], [-9.0, -3.55, 12.25], [-7.38, -2.81, 13.61], [-8.22, -0.73, 13.61], [-6.54, 6.36, 13.61], [0.0, 0.0, 14.96], [-5.76, -2.08, 14.96], [-9.0, -3.55, 14.96], [-7.38, -2.81, 16.32], [-8.22, -0.73, 16.32], [-6.54, 6.36, 16.32], [0.0, 0.0, 17.67], [-5.76, -2.08, 17.67], [-9.0, -3.55, 17.67], [-7.38, -2.81, 19.03], [-8.22, -0.73, 19.03], [-6.54, 6.36, 19.03], [0.0, 0.0, 20.38], [-5.76, -2.08, 20.38], [-9.0, -3.55, 20.38], [-7.38, -2.81, 21.74], [-8.22, -0.73, 21.74], [-6.54, 6.36, 21.74], [0.0, 0.0, 23.09], [-5.76, -2.08, 23.09], [-9.0, -3.55, 23.09], [-7.38, -2.81, 24.44], [-8.22, -0.74, 24.43], [-6.54, 6.36, 24.43], [-9.83, 5.63, 25.8], [-5.76, -2.08, 25.8], [-9.0, -3.54, 25.81], [-7.38, -2.81, 27.16], [-8.24, -0.73, 27.11], [-6.52, 6.36, 27.09], [-9.77, 5.64, 28.53], [-5.79, -2.06, 28.57], [-8.95, -3.57, 28.6], [-9.83, 0.0, 6.98], [-5.71, 3.6, 6.96], [-9.04, 2.02, 6.97], [-7.38, 2.81, 8.19], [-8.21, 4.89, 8.16], [-6.53, 0.74, 8.16], [-9.83, 0.0, 9.59], [-5.76, 3.56, 9.57], [-9.0, 2.07, 9.57], [-7.38, 2.81, 10.91], [-8.22, 4.89, 10.91], [-6.54, 0.73, 10.91], [0.0, 5.62, 12.25], [-5.76, 3.55, 12.25], [-9.0, 2.08, 12.25], [-7.38, 2.81, 13.61], [-8.22, 4.89, 13.61], [-6.54, 0.73, 13.61], [0.0, 5.62, 14.96], [-5.76, 3.55, 14.96], [-9.0, 2.08, 14.96], [-7.38, 2.81, 16.32], [-8.22, 4.89, 16.32], [-6.54, 0.73, 16.32], [0.0, 5.62, 17.67], [-5.76, 3.55, 17.67], [-9.0, 2.08, 17.67], [-7.38, 2.81, 19.03], [-8.22, 4.89, 19.03], [-6.54, 0.73, 19.03], [0.0, 5.62, 20.38], [-5.76, 3.55, 20.38], [-9.0, 2.08, 20.38], [-7.38, 2.81, 21.74], [-8.22, 4.89, 21.74], [-6.54, 0.73, 21.74], [0.0, 5.62, 23.09], [-5.76, 3.55, 23.09], [-9.0, 2.08, 23.09], [-7.38, 2.81, 24.47], [-8.22, 4.88, 24.46], [-6.53, 0.73, 24.46], [-0.0, 5.62, 25.77], [-5.77, 3.54, 25.84], [-8.98, 2.08, 25.83], [-7.37, 2.81, 27.25], [-8.2, 4.9, 27.23], [-6.55, 0.73, 27.23], [-0.08, 5.55, 28.38], [-5.85, 3.79, 28.67], [-8.93, 1.83, 28.65], [-6.45, 4.24, 39.47], [-7.53, 2.36, 36.72], [-6.04, 4.04, 33.45], [-8.58, 4.01, 30.39], [-6.45, -3.25, 39.47], [-7.53, 6.11, 36.72], [-6.63, -3.59, 33.55], [-0.23, 1.86, 31.25], [-6.45, 0.5, 39.47], [-7.53, -1.39, 36.72], [-6.2, 0.18, 33.99], [-8.12, -1.08, 30.02], [-3.17, 6.12, 39.47], [-4.25, 4.24, 36.72], [-3.07, 5.86, 33.81], [-6.55, 6.65, 30.02], [-3.17, -1.38, 39.47], [-4.25, 7.98, 36.72], [-2.65, 9.77, 33.58], [-4.9, -1.91, 31.31], [-3.17, 2.37, 39.47], [-4.25, 0.49, 36.72], [-3.18, 2.0, 33.49], [-6.19, 1.62, 30.4], [-9.73, 2.37, 39.47], [-0.97, 6.11, 36.72], [-9.48, 1.96, 33.54], [-1.74, 7.16, 30.14], [-9.73, -5.12, 39.47], [-0.97, 9.86, 36.72], [-9.35, 5.57, 33.93], [-2.47, -0.2, 29.96], [-9.73, -1.38, 39.47], [-0.97, 2.36, 36.72], [0.35, 4.08, 33.73], [-3.18, 4.08, 30.14]], "largest_force_eV_per_A": 0.072}, "notes_on_the_results": {"warnings": ["Alone, the slab of FeP₂ has states deep in its gap, as a face that isn't fully reconstructed does. Its bare levels, the dipole and the work may therefore be far from a real surface's, and so may the line-up where the crystals hardly bond.", "The joined cell has rearranged, moving an atom of La in La by 3.3 Å, and another search could end elsewhere.", "Alone, the slab of La has rearranged, moving an atom of La by 2.1 Å. Its bare levels are that slab's, and the work is measured against it.", "In the joined cell, through much of the slab of La, some distances between neighbours have changed by about 0.4 Å beyond any strain, so it may no longer have the structure that is named."]}, "run_times": ["structure search with the learned potential PET-MAD and D3 (240 atoms): 582 s on 16 vCPUs (AMD EPYC).", "r²SCAN+rVV10 potentials and edges of a bulk crystal in our DFT code (6 atoms): 7 s on 16 vCPUs (AMD EPYC).", "HSE06 band edges of a bulk crystal in our DFT code (6 atoms): 6 s on 16 vCPUs (AMD EPYC).", "r²SCAN+rVV10 relaxation of a slab in our DFT code, 2 runs (204 to 240 atoms): 687 to 2,960 s each on 16 vCPUs (AMD EPYC, Intel Xeon).", "r²SCAN+rVV10 single point of a slab in our DFT code (240 atoms): 506 s on 60 vCPUs (Intel Xeon).", "r²SCAN+rVV10 single point of a slab in our DFT code (204 atoms): 561 s on 16 vCPUs (Intel Xeon).", "r²SCAN+rVV10 relaxation of a slab in our DFT code (36 atoms): 364 s on 16 vCPUs (AMD EPYC).", "r²SCAN+rVV10 single point of a slab in our DFT code (36 atoms): 187 s on 16 vCPUs (Intel Xeon)."]}